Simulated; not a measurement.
{"material": "R-3c LaAlO₃(0001) on P4₂/mnm MgF₂(101)", "family": "junctions of semiconductors and insulators", "design": {"substrate": "MgF2", "film": "LaAlO3", "fit": 1}, "method": "One abrupt interface between two stoichiometric slabs in vacuum, at 0 K, with the film strained to the substrate. Indices are on the axes of each space group's standard setting. Each crystal was relaxed beforehand in r²SCAN+rVV10 in VASP. The learned potential PET-MAD ranked its faces and endings, and with D3 chose the arrangement, and but for magnetic metals and some other magnets set the film's thinning and inner displacements and each slab's far face, which DFT holds as they are. r²SCAN+rVV10 in our DFT code (PAW, 480 eV, dipole correction) relaxed up to 6 Å on each side of the interface, and the same atoms of each slab alone, for up to three pairs of endings. The values are those of the pair with the highest work of separation less the cost of its two cuts, which is the potential's less what the bare slabs gain in DFT. Band edges are those of the unstrained bulk crystals in HSE06, plus any spin–orbit shift from r²SCAN in VASP, lined up by the atoms' potentials in each slab's middle, and followed to the interface along any field there.", "check_against_measurements": {"summary": "The valence offsets were compared with published measurements on 103 pairs, whatever face was measured, and the conduction offsets on 40, many of them derived from measured gaps. They were 0.91 and 0.93 eV off (root mean square). Half of the valence offsets were within 0.38 eV, but 19 missed by over 1 eV, and the worst by 3.9 eV. Sorted afterwards, those with a face that is said to be made neutral by a partly filled plane, or with a warning of a field, did no better than predicting no change, and those with a gap of over 6 eV were about 1.2 eV off. The work and the dipole are unchecked. About a fifth of the library was added after this comparison: most of its magnets, ordered alloys and semimetals, every crystal of over 24 atoms, and those with Pr, Nd or a noble gas.", "properties": {"valence offset": {"bar": "missed, with a mean error in a change of 0.92 eV, against a bar of 0.35 and 1.76 for predicting no change", "least_change_taken_as_resolved": "0.95 eV"}, "conduction offset": {"bar": "missed, with a mean error in a change of 0.70 eV, against a bar of 0.35 and 1.42 for predicting no change", "least_change_taken_as_resolved": "0.95 eV"}}}, "warnings": ["Nothing tests how far the two crystals would react in time, or whether this interface could be grown. Other faces, endings or oxygen contents can give very different values."], "caution": "Some of these results are doubtful; see the notes after them.", "substrate": {"formula": "MgF2", "space_group": "P4_2/mnm", "lattice_lengths_A": [4.586, 4.586, 3.027], "face": "(101)", "cells_in_the_ending": 1, "outer_planes_before_relaxing": "F₂, Mg₂ at 0.8 Å, F₂ at 1.5 Å, F₂ at 2.5 Å", "on_the_relaxed_bare_face": "each element's outermost atom lies at a depth of 0.0 Å for F and 0.8 Å for Mg", "hse06_gap_eV": 9.63, "r2scan_rvv10_gap_without_spin_orbit_coupling_eV": 8.14, "spin_orbit_coupling_included": false, "bare_ionisation_energy_eV": 10.64, "bare_electron_affinity_eV": 1.01}, "film": {"formula": "LaAlO3", "space_group": "R-3c", "lattice_lengths_A": [5.35, 5.35, 13.066], "face": "(0001)", "cells_in_the_ending": 2, "outer_planes_before_relaxing": "LaO₃, Al₂ at 1.1 Å, La₂O₆ at 2.2 Å", "on_the_relaxed_bare_face": "each element's outermost atom lies at a depth of 0.0 Å for O, 0.2 Å for La and 1.4 Å for Al", "note": "The lattice lengths are the unstrained crystal's, and the bare levels the strained film's.", "hse06_gap_eV": 5.24, "r2scan_rvv10_gap_without_spin_orbit_coupling_eV": 4.34, "spin_orbit_coupling_included": true, "bare_ionisation_energy_eV": 7.12, "bare_electron_affinity_eV": 1.88}, "fit": "2 cells of LaAlO₃(0001) on 2 of MgF₂(101), with [2-1-10] along [10-1], in 50.4 Å² and 186 atoms; the film is strained by +2.7% and −1.0% in the plane and −0.2% along its normal", "values": {"valence_offset_eV": 2.89, "conduction_offset_eV": -1.5, "work_of_separation_J_per_m2": 1.32, "shortest_distance_across_A": 1.9, "interface_dipole_eV": -0.63, "alignment": "straddling (type I), with the lower conduction edge in LaAlO₃ and the higher valence edge in LaAlO₃"}, "standard_errors": {}, "definitions": {"valence_offset_eV": "The film's valence edge less the substrate's.", "conduction_offset_eV": "The film's conduction edge less the substrate's.", "work_of_separation_J_per_m2": "The energy to part the interface into two relaxed slabs, with the film still strained.", "shortest_distance_across_A": "The shortest distance between an atom of the substrate and one of the film.", "interface_dipole_eV": "How far joining raises the film's levels against the substrate's, from where a common vacuum level puts them."}, "search": ["the learned potential PET-MAD, with D3's dispersion, relaxed 32 placings, and has a work of separation of 1.40 J/m² for this one", "MgF₂ ends, before relaxing and in one cell of its face, in F₂, Mg₂ at 0.8 Å, F₂ at 1.5 Å, F₂ at 2.5 Å", "LaAlO₃(0001) is made neutral by a partly filled outer plane, and ends, before relaxing and in 2 cells of its face, in LaO₃, Al₂ at 1.1 Å, La₂O₆ at 2.2 Å"], "other_endings": [], "bonding": "shortest distance across 1.90 Å (O–Mg, the film's atom first); contacts within 1.17 times their covalent radii and 0.7 Å of both atoms' shortest: O–Mg 6.0 per nm² at 1.90–1.96 Å, Al–F 2.0 per nm² at 1.95 Å, La–F 4.0 per nm² at 2.39–2.70 Å", "structure": {"cell_A": [[0.0, 5.495, 0.0], [-9.173, 0.0, 0.0], [0.0, 0.0, 53.76]], "symbols": "F F Mg Mg F F F F Mg Mg F F F F Mg Mg F F F F Mg Mg F F F F Mg Mg F F F F Mg Mg F F F F Mg Mg F F F F Mg Mg F F F F Mg Mg F F F F Mg Mg F F F F Mg Mg F F F F Mg Mg F F F F Mg Mg F F F F Mg Mg F F F F Mg Mg F F F F Mg Mg F F La O O O Al Al La O O O La O O O Al Al La O O O La O O O Al Al La O O O La O O O Al Al La O O O La O O O Al Al La O O O La O O O Al Al La O O O La O O O Al Al La O O O La O O O Al Al La O O O La O O O Al Al O O La O", "substrate_atoms": 96, "positions_from_the_learned_potential_A": [[-3.21, 5.0, 6.85], [-3.68, 2.26, 6.85], [-4.46, 0.72, 7.64], [-2.42, 3.47, 7.63], [-1.4, 1.84, 8.3], [-0.9, 4.58, 8.3], [-3.2, 3.35, 9.42], [-3.68, 0.6, 9.42], [-4.61, 4.5, 10.14], [-2.27, 1.75, 10.13], [-1.4, 0.16, 10.9], [-0.9, 2.9, 10.9], [-3.2, 1.68, 11.91], [-3.68, 4.43, 11.91], [-4.59, 2.84, 12.67], [-2.29, 0.09, 12.67], [-1.39, 4.0, 13.44], [-0.9, 1.25, 13.44], [-3.2, 0.01, 14.44], [-3.68, 2.76, 14.44], [-4.59, 1.17, 15.2], [-2.29, 3.92, 15.2], [-1.39, 2.33, 15.97], [-0.9, 5.08, 15.97], [-3.2, 3.84, 16.96], [-3.68, 1.1, 16.96], [-4.59, 5.0, 17.73], [-2.29, 2.25, 17.73], [-1.39, 0.66, 18.49], [-0.9, 3.41, 18.49], [-3.2, 2.18, 19.49], [-3.68, 4.92, 19.49], [-4.59, 3.33, 20.25], [-2.29, 0.59, 20.25], [-1.39, 4.5, 21.04], [-0.91, 1.74, 21.04], [-3.14, 0.54, 22.12], [-3.69, 3.27, 22.08], [-4.63, 1.66, 22.78], [-2.23, 4.4, 22.82], [-1.43, 2.75, 23.6], [-0.92, 0.12, 23.75], [-3.06, 4.28, 24.63], [-3.77, 1.44, 25.0], [-4.66, 5.05, 25.25], [-2.09, 2.79, 25.46], [-1.25, 1.29, 26.59], [-0.41, 3.83, 25.96], [-7.79, 5.0, 6.85], [-8.26, 2.26, 6.85], [-9.04, 0.72, 7.64], [-7.01, 3.47, 7.63], [-5.99, 1.84, 8.3], [-5.48, 4.58, 8.3], [-7.78, 3.35, 9.42], [-8.27, 0.6, 9.42], [-0.02, 4.5, 10.14], [-6.86, 1.75, 10.13], [-5.98, 0.16, 10.9], [-5.48, 2.9, 10.9], [-7.78, 1.68, 11.91], [-8.27, 4.43, 11.91], [0.0, 2.84, 12.67], [-6.88, 0.09, 12.67], [-5.97, 4.0, 13.44], [-5.49, 1.25, 13.44], [-7.78, 0.01, 14.44], [-8.27, 2.76, 14.44], [0.0, 1.17, 15.2], [-6.88, 3.92, 15.2], [-5.97, 2.33, 15.97], [-5.49, 5.08, 15.97], [-7.78, 3.84, 16.96], [-8.27, 1.1, 16.96], [0.0, 5.0, 17.73], [-6.88, 2.25, 17.73], [-5.97, 0.66, 18.49], [-5.49, 3.41, 18.49], [-7.78, 2.18, 19.49], [-8.27, 4.92, 19.49], [0.0, 3.33, 20.25], [-6.88, 0.59, 20.25], [-5.99, 4.48, 20.98], [-5.39, 1.66, 20.94], [-7.78, 0.53, 22.02], [-8.41, 3.32, 22.07], [-0.0, 1.64, 22.8], [-6.88, 4.39, 22.72], [-6.17, 2.69, 23.17], [-5.42, 0.01, 23.54], [-7.72, 4.73, 24.48], [-8.37, 1.75, 24.67], [-9.11, 0.17, 25.56], [-7.62, 3.21, 25.57], [-7.69, 0.4, 27.07], [-5.64, 3.37, 25.34], [-0.38, 5.0, 46.64], [-7.48, 3.89, 46.37], [-0.23, 1.82, 46.52], [-2.59, 4.7, 46.91], [-3.32, 4.77, 45.38], [-8.01, 2.37, 45.52], [-6.47, 4.79, 44.48], [-1.8, 5.04, 44.44], [-8.53, 0.52, 44.47], [-8.96, 3.3, 44.29], [-1.8, 2.04, 44.42], [-6.51, 2.17, 44.51], [-3.96, 3.35, 44.54], [-4.27, 0.56, 44.61], [-0.31, 4.82, 43.34], [-4.92, 2.03, 43.55], [-3.43, 4.82, 42.25], [-7.98, 4.64, 42.26], [-1.29, 3.57, 42.27], [-0.94, 0.81, 42.31], [-7.93, 2.05, 42.31], [-3.38, 1.87, 42.37], [-5.78, 0.74, 42.34], [-5.56, 3.49, 42.35], [-6.46, 4.8, 41.23], [-1.87, 2.07, 41.23], [-0.35, 4.78, 40.14], [-4.94, 4.97, 40.14], [-2.52, 0.6, 40.13], [-2.77, 3.35, 40.15], [-4.94, 2.04, 40.14], [-0.35, 2.22, 40.14], [-7.1, 3.35, 40.13], [-7.36, 0.61, 40.15], [-3.41, 4.8, 39.06], [-7.99, 2.05, 39.06], [-6.47, 4.81, 37.97], [-1.88, 4.63, 37.97], [-4.3, 3.5, 37.98], [-4.04, 0.74, 37.96], [-1.88, 2.07, 37.97], [-6.46, 1.88, 37.97], [-8.88, 0.75, 37.98], [-8.63, 3.49, 37.96], [-0.35, 4.8, 36.88], [-4.94, 2.05, 36.88], [-3.41, 4.78, 35.8], [-8.0, 4.97, 35.8], [-5.57, 0.6, 35.79], [-5.83, 3.35, 35.81], [-8.0, 2.04, 35.8], [-3.41, 2.22, 35.8], [-0.99, 3.35, 35.79], [-1.24, 0.61, 35.81], [-6.46, 4.8, 34.71], [-1.88, 2.05, 34.71], [-0.35, 4.81, 33.62], [-4.93, 4.63, 33.63], [-7.35, 3.5, 33.63], [-7.1, 0.74, 33.61], [-4.94, 2.07, 33.62], [-0.35, 1.88, 33.63], [-2.77, 0.75, 33.63], [-2.52, 3.49, 33.61], [-3.43, 4.79, 32.52], [-8.01, 2.07, 32.55], [-6.53, 4.8, 31.45], [-1.92, 4.98, 31.4], [-8.7, 0.65, 31.46], [-8.93, 3.38, 31.52], [-1.86, 2.02, 31.5], [-6.5, 2.25, 31.46], [-4.01, 3.3, 31.44], [-4.37, 0.58, 31.47], [-0.38, 4.82, 30.3], [-4.97, 2.03, 30.4], [-3.41, 4.75, 29.24], [-7.94, 4.63, 29.44], [-1.24, 3.42, 29.33], [-1.03, 0.77, 29.19], [-8.05, 2.12, 29.33], [-3.45, 1.71, 29.28], [-5.98, 0.84, 29.27], [-5.48, 3.57, 29.32], [-6.57, 4.78, 28.22], [-1.93, 2.1, 28.35], [-5.04, 5.22, 27.16], [-2.88, 3.11, 27.22], [-5.02, 2.12, 27.27], [-7.15, 3.2, 27.41]], "relaxed_positions_A": [[-3.21, 5.0, 6.85], [-3.68, 2.26, 6.85], [-4.46, 0.72, 7.64], [-2.42, 3.47, 7.63], [-1.4, 1.84, 8.3], [-0.9, 4.58, 8.3], [-3.2, 3.35, 9.42], [-3.68, 0.6, 9.42], [-4.61, 4.5, 10.14], [-2.27, 1.75, 10.13], [-1.4, 0.16, 10.9], [-0.9, 2.9, 10.9], [-3.2, 1.68, 11.91], [-3.68, 4.43, 11.91], [-4.59, 2.84, 12.67], [-2.29, 0.09, 12.67], [-1.39, 4.0, 13.44], [-0.9, 1.25, 13.44], [-3.2, 0.01, 14.44], [-3.68, 2.76, 14.44], [-4.59, 1.17, 15.2], [-2.29, 3.92, 15.2], [-1.39, 2.33, 15.97], [-0.9, 5.08, 15.97], [-3.2, 3.84, 16.96], [-3.68, 1.1, 16.96], [-4.59, 5.0, 17.73], [-2.29, 2.25, 17.73], [-1.39, 0.66, 18.49], [-0.9, 3.41, 18.49], [-3.2, 2.18, 19.49], [-3.68, 4.92, 19.49], [-4.59, 3.33, 20.25], [-2.29, 0.59, 20.25], [-1.4, 4.5, 21.04], [-0.9, 1.73, 21.03], [-3.14, 0.53, 22.11], [-3.68, 3.27, 22.08], [-4.62, 1.65, 22.8], [-2.23, 4.4, 22.82], [-1.43, 2.74, 23.61], [-0.92, 0.12, 23.74], [-3.06, 4.27, 24.62], [-3.78, 1.44, 24.98], [-4.67, 5.02, 25.26], [-2.1, 2.79, 25.47], [-1.23, 1.31, 26.58], [-0.42, 3.84, 25.95], [-7.79, 5.0, 6.85], [-8.26, 2.26, 6.85], [-9.04, 0.72, 7.64], [-7.01, 3.47, 7.63], [-5.99, 1.84, 8.3], [-5.48, 4.58, 8.3], [-7.78, 3.35, 9.42], [-8.27, 0.6, 9.42], [-0.02, 4.5, 10.14], [-6.86, 1.75, 10.13], [-5.98, 0.16, 10.9], [-5.48, 2.9, 10.9], [-7.78, 1.68, 11.91], [-8.27, 4.43, 11.91], [0.0, 2.84, 12.67], [-6.88, 0.09, 12.67], [-5.97, 4.0, 13.44], [-5.49, 1.25, 13.44], [-7.78, 0.01, 14.44], [-8.27, 2.76, 14.44], [0.0, 1.17, 15.2], [-6.88, 3.92, 15.2], [-5.97, 2.33, 15.97], [-5.49, 5.08, 15.97], [-7.78, 3.84, 16.96], [-8.27, 1.1, 16.96], [0.0, 5.0, 17.73], [-6.88, 2.25, 17.73], [-5.97, 0.66, 18.49], [-5.49, 3.41, 18.49], [-7.78, 2.18, 19.49], [-8.27, 4.92, 19.49], [0.0, 3.33, 20.25], [-6.88, 0.59, 20.25], [-6.0, 4.47, 20.97], [-5.38, 1.65, 20.93], [-7.78, 0.52, 22.01], [-8.41, 3.33, 22.07], [0.0, 1.64, 22.8], [-6.88, 4.39, 22.73], [-6.18, 2.67, 23.14], [-5.41, -0.0, 23.53], [-7.72, 4.74, 24.48], [-8.37, 1.75, 24.66], [-9.11, 0.18, 25.56], [-7.65, 3.22, 25.59], [-7.69, 0.39, 27.08], [-5.66, 3.36, 25.33], [-0.39, 4.99, 46.68], [-7.5, 3.88, 46.4], [-0.24, 1.81, 46.55], [-2.61, 4.69, 46.95], [-3.33, 4.76, 45.41], [-8.03, 2.36, 45.56], [-6.48, 4.78, 44.51], [-1.82, 5.03, 44.47], [-8.55, 0.51, 44.5], [-8.97, 3.29, 44.32], [-1.82, 2.03, 44.45], [-6.52, 2.16, 44.55], [-3.97, 3.34, 44.57], [-4.29, 0.55, 44.64], [-0.33, 4.81, 43.37], [-4.93, 2.02, 43.58], [-3.45, 4.81, 42.29], [-8.0, 4.63, 42.29], [-1.31, 3.56, 42.3], [-0.96, 0.8, 42.34], [-7.94, 2.04, 42.34], [-3.4, 1.86, 42.4], [-5.8, 0.73, 42.37], [-5.57, 3.48, 42.38], [-6.47, 4.79, 41.27], [-1.88, 2.06, 41.26], [-0.37, 4.77, 40.18], [-4.95, 4.96, 40.18], [-2.53, 0.59, 40.17], [-2.78, 3.34, 40.19], [-4.95, 2.03, 40.18], [-0.37, 2.21, 40.18], [-7.12, 3.34, 40.17], [-7.37, 0.6, 40.19], [-3.42, 4.79, 39.09], [-8.01, 2.04, 39.09], [-6.48, 4.8, 38.0], [-1.89, 4.62, 38.01], [-4.31, 3.49, 38.01], [-4.06, 0.73, 37.99], [-1.9, 2.06, 38.0], [-6.48, 1.87, 38.01], [-8.9, 0.74, 38.01], [-8.65, 3.48, 37.99], [-0.37, 4.79, 36.92], [-4.95, 2.04, 36.92], [-3.43, 4.77, 35.83], [-8.01, 4.96, 35.83], [-5.59, 0.59, 35.82], [-5.84, 3.34, 35.84], [-8.01, 2.03, 35.83], [-3.42, 2.21, 35.83], [-1.0, 3.34, 35.82], [-1.26, 0.6, 35.84], [-6.48, 4.79, 34.74], [-1.89, 2.04, 34.74], [-0.37, 4.8, 33.66], [-4.95, 4.62, 33.66], [-7.37, 3.49, 33.67], [-7.12, 0.73, 33.64], [-4.95, 2.06, 33.66], [-0.36, 1.87, 33.66], [-2.78, 0.74, 33.67], [-2.53, 3.48, 33.64], [-3.44, 4.78, 32.55], [-8.03, 2.06, 32.58], [-6.54, 4.8, 31.48], [-1.94, 4.99, 31.42], [-8.72, 0.65, 31.48], [-8.95, 3.38, 31.54], [-1.88, 2.01, 31.53], [-6.51, 2.25, 31.48], [-4.03, 3.29, 31.46], [-4.39, 0.57, 31.49], [-0.39, 4.82, 30.32], [-4.99, 2.03, 30.42], [-3.42, 4.75, 29.27], [-7.95, 4.63, 29.46], [-1.26, 3.42, 29.35], [-1.05, 0.78, 29.2], [-8.08, 2.11, 29.35], [-3.48, 1.7, 29.29], [-6.0, 0.84, 29.29], [-5.49, 3.56, 29.34], [-6.58, 4.78, 28.23], [-1.95, 2.1, 28.37], [-5.06, 5.21, 27.17], [-2.9, 3.11, 27.23], [-5.04, 2.1, 27.27], [-7.16, 3.2, 27.42]], "largest_force_eV_per_A": 0.011}, "notes_on_the_results": {"warnings": ["LaAlO₃'s bare levels, and so the dipole, are those of its partly filled plane, and may be far from a real surface's. So may the line-up, where the crystals hardly bond.", "The joined cell has rearranged, moving an atom of F in MgF₂ by 2.1 Å, and another search could end elsewhere.", "The crystals have begun to react or mix, and the values include that. These atoms have lost at least half of their shortest bonds to their own crystal, and are bonded to the other: 1 F of MgF₂ (from Mg to Al)."]}, "run_times": ["structure search with the learned potential PET-MAD and D3 (186 atoms): 592 s on 16 vCPUs (AMD EPYC).", "r²SCAN+rVV10 potentials and edges of a bulk crystal in our DFT code, 2 runs (6 to 10 atoms): 3 to 9 s each on 16 vCPUs (AMD EPYC, Intel Xeon).", "HSE06 band edges of a bulk crystal in our DFT code, 2 runs (6 to 10 atoms): 5 to 6 s each on 16 vCPUs (AMD EPYC, Intel Xeon).", "r²SCAN+rVV10 relaxation of a slab in our DFT code, 3 runs (90 to 186 atoms): 92 to 557 s each on 16 vCPUs (AMD EPYC).", "r²SCAN+rVV10 single point of a slab in our DFT code, 3 runs (90 to 186 atoms): 29 to 143 s each on 16 vCPUs (AMD EPYC)."]}